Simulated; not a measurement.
{"formula": "Mo3Mn3Si2", "space_group": "R32", "property": "plasma frequency and Fermi velocity", "method": {"name": "r²SCAN", "program": "The DFT code and BoltzTraP2 26.3.1", "known_error": "In our tests on 28 metals, its plasma frequencies missed the measured ones by 13% in the median and were mostly too high, most of all in the magnets Fe and FeSn, at 1.7 and 2.6 times the measured."}, "notes": ["BoltzTraP2 interpolated the bands from 699 irreducible k-points. The sums over the Fermi surface are at 300 K, without spin–orbit coupling, averaged over magnetic domains. The plasma frequency is Drude's, unscreened. All electrons are taken to have one mean free path λ, which isn't calculated. Correlations that make electrons heavier are left out.", "These are the figures of the magnetic order that is given, and can change much with that order.", "The remaining notes are on the crystal's structure and ground state.", "r²SCAN can give a metal moments that are too large, or that the real one lacks, and can choose the wrong order."], "caution": "The crystal's structure or ground state is in some doubt; see the notes after the results.", "values": {"plasma_frequency_eV": 2.58, "rms_fermi_velocity_1e5_m_per_s": 2.48, "resistivity_times_mean_free_path_1e-16_ohm_m2": 19.4, "lowest_plasma_frequency_eV": 2.58, "highest_plasma_frequency_eV": 2.59, "resistivity_times_mean_free_path_along_best_axis_1e-16_ohm_m2": 19.0, "resistivity_times_mean_free_path_along_worst_axis_1e-16_ohm_m2": 19.6}, "structure": {"cell": {"a": 6.698, "c": 8.309}, "sites": [["Mo", "9d", 0.7522, 0, 0], ["Mn", "9e", 0.2509, 0, 0.5], ["Si", "6c", 0, 0, 0.2563]], "relaxed_in": "r²SCAN", "starting_structure": "a guess, made by putting other elements into another crystal's structure, and relaxing or resizing it with learned potentials"}, "ground_state": {"method": "r²SCAN", "program": "dft", "energy_above_hull_meV_per_atom": 140, "magnetic_order": "antiferromagnetic"}, "notes_on_the_results": {"notes": ["The plasma frequency is 2.58 eV in the ab plane and 2.59 along c, with a root mean square of 2.58. On their own k-mesh, these sums have 0.56 states per eV and atom at the Fermi level.", "The resistivity times λ is 19.6 × 10⁻¹⁶ Ω m² in the ab plane and 19.0 along c, with a harmonic mean of 19.4.", "The remaining notes are on the crystal's structure and ground state.", "In its magnetic order, a distortion strains the crystal by up to 0.7% and shifts atoms by up to 0.03 Å, which is averaged out in the structure that is given."]}, "run_times": {"this_property": ["r²SCAN single point with band energies, 6 runs (16 atoms, 432 k-points, spin-polarised): from 45 s (bands at 108 k-points) to 1.8 min (bands at 320 k-points) on 16 vCPUs (AMD EPYC), summing to 8.0 min.", "BoltzTraP2, band interpolation and Boltzmann transport, 3 runs (16 atoms): from 5 s (20 bands, 108 irreducible k-points) to 6 s (22 bands, 699 irreducible k-points) on 4 vCPUs (AMD EPYC), summing to 17 s.", "Together these used 2.1 vCPU-hours."]}}